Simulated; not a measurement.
{"series": "Adsorption of SiH(NMe2)3 on metals with adsorbed O", "what_changes": "the metal, with its usual cover of O", "about": "These values are gathered from the members' own records, and the series may have further members that aren't given here. A pair of members is compared in the methods that have both. The methods disagree on it if two put it in opposite orders, each by more than any stated margin, and it's otherwise too close to tell if one is within that margin. Signs are counted likewise. A percentage is null where the mean size is within the margin. Agreement between methods doesn't show that they're right.", "quantities": [{"quantity": "adsorption energy, in eV", "methods_and_checks": ["Plane-wave PAW DFT, with one adsorbate in a periodic slab's cell. A learned potential proposed the poses, r²SCAN+rVV10 relaxed the best, and the other functionals took its lowest structure, which they relaxed again on metals and left as it was elsewhere, so another form may be lower in them. Each value is for the lowest structure found in which the adsorbate stays whole, counted from the clean slab and the free adsorbate, and is negative for binding. A member that reacted in every start, or in effect in its lowest structure, is missing. Reactions weren't searched for and no barrier was calculated, so a member with no remark on a lower product may be only metastable too. Members can also differ in their cell, as each one's coverage shows, and unlike surfaces in their slab's thickness and in how fully they're ended."], "members": [{"member": "Ru(0001), with a quarter layer of O in hcp hollows (2×2)", "note": "1.0 per nm²; H bonded to the surface's Ru at 2.02 Å; the search also met a lower product of a reaction, at -3.11 eV in r²SCAN+rVV10; its class is unchecked against measurements", "r²SCAN+rVV10": -1.88, "rev-vdW-DF2": -1.51, "vdW-DF2": -0.98}, {"member": "W(110), with half a layer of O in threefold hollows (2×1)", "note": "0.9 per nm²; N bonded to the surface's W at 2.29 Å; the search also met a lower product of a reaction, at -2.03 eV in r²SCAN+rVV10; its class is unchecked against measurements", "r²SCAN+rVV10": -1.35, "rev-vdW-DF2": -1.04, "vdW-DF2": -0.25}, {"member": "Ir(111), with a quarter layer of O in fcc hollows (2×2)", "note": "1.0 per nm²; H bonded to the surface's Ir at 1.70 Å; the search also met a lower product of a reaction, at -3.77 eV in r²SCAN+rVV10; its class is unchecked against measurements", "r²SCAN+rVV10": -2.11, "rev-vdW-DF2": -1.77, "vdW-DF2": -1.32}], "agreement": {"margin": 0.05, "all methods": {"on_each_member's_sign": {"agree": 3, "disagree": 0}, "on_each_pair's_order": {"agree": 3, "disagree": 0}}, "rev-vdW-DF2 against r²SCAN+rVV10": {"on_each_member's_sign": {"agree": 3, "disagree": 0}, "on_each_pair's_order": {"agree": 3, "disagree": 0}, "mean_difference": 0.34, "mean_absolute_difference_as_percent_of_the_mean_size": 19.1, "mean_absolute_difference_in_changes_between_members_as_percent_of_their_mean_size": 7.9}, "vdW-DF2 against r²SCAN+rVV10": {"on_each_member's_sign": {"agree": 3, "disagree": 0}, "on_each_pair's_order": {"agree": 3, "disagree": 0}, "mean_difference": 0.93, "mean_absolute_difference_as_percent_of_the_mean_size": 52.2, "mean_absolute_difference_in_changes_between_members_as_percent_of_their_mean_size": 40.8}}}]}